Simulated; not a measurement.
{"formula": "CdAu2Br8", "space_group": "C2/c", "property": "Bader charges", "method": {"name": "r²SCAN+rVV10, with Bader's analysis of the density", "program": "our DFT code", "known_error": "In our tests on over 100 crystals, our DFT code's and VASP's mean charges of an element differed by 0.01 e in the median, and by about 0.3 e at most, in perchlorates, where our DFT code's match a calculation with all the electrons."}, "notes": ["A Bader charge is not an oxidation state: in a salt it's usually smaller, and in an alloy it also counts how the atoms share the space.", "Our own script averages the atoms' charges, and gives any maximum of the density on a bond between two like atoms of a non-metal or metalloid to those atoms.", "The values leave out spin–orbit coupling.", "The remaining notes are on the crystal's structure and ground state.", "In our tests on compounds of Rh, Ir, Pd, Pt or Au with oxygen or a halogen, the gap in r²SCAN+rVV10 was typically 30 to 50% narrower than HSE06's, which may itself be too wide."], "values": {"mean_charges_e": {"Cd": 1.08, "Au": 0.55, "Br": -0.27}, "mean_basin_volumes_Å3": {"Cd": 17.0, "Au": 21.4, "Br": 34.2}}, "structure": {"cell": {"a": 17.888, "b": 7.794, "c": 12.867, "beta": 131.47}, "sites": [["Cd", "4e", 0, 0.2642, 0.25], ["Au", "8f", 0.2437, 0.4044, 0.3602], ["Br", "8f", 0.0894, 0.2976, 0.1391], ["Br", "8f", 0.1033, 0.0184, 0.9203], ["Br", "8f", 0.15, 0.4955, 0.4305], ["Br", "8f", 0.1613, 0.1996, 0.7005]], "relaxed_in": "r²SCAN+rVV10", "starting_structure": "a guess, made by putting other elements into another crystal's structure, and relaxing or resizing it with learned potentials"}, "ground_state": {"method": "r²SCAN+rVV10", "program": "our DFT code", "energy_above_hull_meV_per_atom": 0, "magnetic_order": "none"}, "run_times": {"this_property": ["Our DFT code, r²SCAN+rVV10 single point with Bader charges (22 atoms, 60 k-points): 11 s on 16 vCPUs (AMD EPYC)."]}}